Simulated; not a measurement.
{"formula": "BaRh5Sb2", "space_group": "Immm", "property": "Bader charges", "method": {"name": "r²SCAN, with Bader's analysis of the density", "program": "our DFT code", "known_error": "In our tests on over 100 crystals, our DFT code's and VASP's mean charges of an element differed by 0.01 e in the median, and by about 0.3 e at most, in perchlorates, where our DFT code's match a calculation with all the electrons."}, "notes": ["Sites are numbered by element in the order of the structure's list, and are given only where an element's atoms differ by 0.05 e or more.", "A Bader charge is not an oxidation state: in a salt it's usually smaller, and in an alloy it also counts how the atoms share the space.", "Our own script averages the atoms' charges, and gives any maximum of the density on a bond between two like atoms of a non-metal or metalloid to those atoms.", "Electrons between the atoms, as in an electride, count as an atom's unless the density has a maximum there.", "The values leave out spin–orbit coupling."], "structure": {"cell": {"a": 4.062, "b": 7.246, "c": 10.549}, "sites": [["Ba", "2a", 0, 0, 0], ["Rh", "2d", 0.5, 0, 0.5], ["Rh", "8l", 0, 0.1896, 0.3587], ["Sb", "4j", 0.5, 0, 0.2613]], "relaxed_in": "r²SCAN", "starting_structure": "a guess, made by putting other elements into a known structure and scaling its cell"}, "values": {"mean_charges_e": {"Ba": 1.25, "Rh": -0.42, "Sb": 0.44}, "charges_of_unlike_sites_e": {"Rh1": -0.38, "Rh2": -0.43}, "mean_basin_volumes_Å3": {"Ba": 23.8, "Rh": 18.9, "Sb": 18.5}}, "ground_state": {"method": "r²SCAN", "program": "our DFT code", "energy_above_hull_meV_per_atom": 127, "magnetic_order": "none"}, "run_times": {"this_property": ["Our DFT code, r²SCAN single point with Bader charges (8 atoms, 540 k-points): 34 s on 4 vCPUs (AMD EPYC)."]}}